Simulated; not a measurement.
{"series": "Local modes of C_O–H_i in α-quartz SiO₂, by charge", "what_changes": "the charge", "about": "These values are gathered from the members' own records, and the series may have further members that aren't given here. A pair of members is compared in the methods that have both. The methods disagree on it if two put it in opposite orders, each by more than any stated margin, and it's otherwise too close to tell if one is within that margin. Signs are counted likewise. A percentage is null where the mean size is within the margin. Agreement between methods doesn't show that they're right.", "quantities": [{"quantity": "the harmonic wavenumber of the highest local vibrational mode of the defect's light atoms and their neighbours, in cm⁻¹", "methods_and_checks": ["Plane-wave PAW DFT in VASP, by finite displacements, in cells of 64 to 224 sites. Each method relaxes the defect itself, on one fixed lattice. A mode counts as local only outside the host's phonon bands, so a defect with none may still vibrate faster than one whose mode lies in a gap between them. Another method's value is for the mode that is highest in r²SCAN, though it may not be that method's own highest. It's r²SCAN's value times their ratio, which may be from a smaller cell or fewer k-points. A small v is a vacancy. For modes of H, r²SCAN passed a check against 43 measured lines, mostly stretches, in Si, Ge, III–V and II–VI compounds and oxides. Taking the anharmonic fundamental where one is given, it was 3.3% off on average and 12% at worst, and its changes between defects in one host were 15% off, with the right sign in all 61 that were over 3%. Ten of those stretches have only a harmonic value, which was 5% too high on average. With the same anharmonic shifts, HSE06 was about 4% off (mostly too high), PBEsol 6% (mostly too low) and RPBE 3%."], "members": [{"member": "-1", "note": "In r²SCAN it lies 160% above the host's phonon bands. The light atom with the largest share is H (93%), which is nearest to C at 1.08 Å.", "r²SCAN": 3188.0, "HSE06": 3218.0, "PBEsol": 3095.0, "RPBE": 3156.0}, {"member": "0", "note": "In r²SCAN it lies 160% above the host's phonon bands. The light atom with the largest share is H (93%), which is nearest to C at 1.09 Å.", "r²SCAN": 3182.0, "HSE06": 3212.0, "PBEsol": 3082.0, "RPBE": 3160.0}, {"member": "+1", "note": "In r²SCAN it lies 154% above the host's phonon bands. The light atom with the largest share is H (92%), which is nearest to C at 1.09 Å.", "r²SCAN": 3116.0, "HSE06": 3137.0, "PBEsol": 3007.0, "RPBE": 3098.0}], "agreement": {"margin": 10.0, "all methods": {"on_each_member's_sign": {"agree": 3, "disagree": 0}, "on_each_pair's_order": {"agree": 2, "disagree": 0, "too_close_to_tell": 1}}, "HSE06 against r²SCAN": {"on_each_member's_sign": {"agree": 3, "disagree": 0}, "on_each_pair's_order": {"agree": 2, "disagree": 0, "too_close_to_tell": 1}, "mean_difference": 27.0, "mean_absolute_difference_as_percent_of_the_mean_size": 0.9, "mean_absolute_difference_in_changes_between_members_as_percent_of_their_mean_size": 12.5}, "PBEsol against r²SCAN": {"on_each_member's_sign": {"agree": 3, "disagree": 0}, "on_each_pair's_order": {"agree": 2, "disagree": 0, "too_close_to_tell": 1}, "mean_difference": -101.0, "mean_absolute_difference_as_percent_of_the_mean_size": 3.2, "mean_absolute_difference_in_changes_between_members_as_percent_of_their_mean_size": 22.2}, "RPBE against r²SCAN": {"on_each_member's_sign": {"agree": 3, "disagree": 0}, "on_each_pair's_order": {"agree": 2, "disagree": 0, "too_close_to_tell": 1}, "mean_difference": -24.0, "mean_absolute_difference_as_percent_of_the_mean_size": 0.8, "mean_absolute_difference_in_changes_between_members_as_percent_of_their_mean_size": 19.4}}}]}